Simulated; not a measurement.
{"film": "amorphous In–Zn oxide (In:Zn = 1:2)", "defect": "one H in an oxygen vacancy", "series": "Single H atoms in oxygen vacancies in amorphous In–Zn oxide (In:Zn = 1:2), from site to site", "method": "Plane-wave PAW DFT in our DFT code, at the one k-point (¼, ¼, ¼) and at the film's own fixed lattice. r²SCAN found the structures, with the middle of a smooth cutoff at 330 eV in the searches and then at 540 eV. HSE06, DD-PBE0 and HISS are single points at those structures, at 510 eV. DD-PBE0 has 1/ε∞ = 0.249 of exact exchange, by the film's calculated ε∞, and HISS is a double range-separated hybrid. An even number of electrons was relaxed without spin, and then tested for a lower magnetic state in r²SCAN, but in the hybrids only at saddles with a narrow gap. \"HSE06, relaxed\" is no single point, but has each structure converged again in HSE06. At each charge DFT relaxed starting structures about the site, and for a full shell that stayed there a learned potential proposed more. The lowest form at the site was taken, which needn't be the lowest in the cell. Where hops were searched, it then settled, step by step, into any lower minimum that it reaches with its electrons kept, either over less than 0.2 eV or, if that minimum is no hop away, by a way no higher than its lowest hop. Values are for the settled form unless they say otherwise. Only forms with the H on metal were searched, and a hydroxyl beside trapped electrons may lie lower. Further electrons count as the defect's if a metal within 4.2 Å of the H has a good share of them, so their trap may be a new bond beside it. Some starts at −1 moved metals or an O by 1 to 3 Å to make room for one, and how fast such a form arises is unknown. The learned potential followed up only the first round of those starts, and only where that gave a new or lower form. A hop moves an O or H by over 1.5 Å to another site, or changes what an H is bonded to. It keeps any trapped electrons at every minimum and saddle on its way, and in r²SCAN has a barrier back of at least 0.15 eV. Its barrier is r²SCAN's highest saddle over the start, with no zero-point energy or correction for images. Where it has several, those within 0.1 eV of that one were tested too, and some lower ones, as where its prefactor is large. Its rate adds the waiting time over any of them that lengthens the wait by a quarter or more in some method. An untested one may still be the slowest. A rate is along that one way, and counts no time in any minimum but the start. A hop's end may fall further. A single hop may be undone, so these aren't the activation energies of diffusion. Climbing-image nudged elastic bands (NEBs) ran towards the likeliest neighbouring minima. A saddle was sought at each hump, and any that converged was relaxed down both sides, until saddles, or NEBs with no hump, joined the two ends, or a few rounds had run. The lowest hops found are given, with each sort of end in turn. Rates are from harmonic transition-state theory with quantum modes and no thermal expansion, times Skodje and Truhlar's tunnelling factor for a parabolic barrier. A prefactor is one saddle's rate divided by exp(−barrier/kT), so it includes the zero-point energy, which the barrier leaves out. Every method's rate has r²SCAN's prefactor, in which any other mode within 15 cm⁻¹ of zero counts as 15. The modes are the whole cell's, at the lower cutoff. Structures and charges are r²SCAN's. In, Ga and Zn count as bonded to O within 2.65, 2.35 and 2.5 Å, and to H within 2.45, 2.2 and 2.25. A bond to O is broken or made if it passes that by 0.15 Å on both sides. Coordinates are in Å from the O, the vacant site, the H or the middle of two H.", "film's_making": "The film is modelled by 7 cubic, periodic and stoichiometric cells of 156 atoms, with no surface and no hydrogen of their own. A learned potential cooled each from a melt, at 10 K/ps from 1,900 to 700 K, at no pressure. 1 more of this film's cells was dropped for beginning to crystallise. r²SCAN relaxed the cells to zero pressure, though a cube keeps a shear stress of about 1 GPa, and aged them: it put a vacancy (neutral, and +2) or a proton at each O, or a hydride beside each metal atom, relaxed, undid that and relaxed again, and kept any form that was over 0.04 eV lower with no O–O or metal–metal bond. A wider search can still find lower ones. A sputtered or ALD film isn't made so, and its structure may differ.", "known_errors": "At 34 sites r²SCAN's search was repeated with twice the effort and another seed. Of their 50 lowest barriers, 37 stayed within 0.05 eV. The rest moved by a median of 24%, and three several-fold, mostly as the defect began in another form. At the full cutoff and with opposite finite differences, 12 hops' r²SCAN prefactors moved by 0.08 of a decade (root mean square; 20%), but the harmonic approximation itself wasn't tested. Converged again in cells eight times as large, in r²SCAN at the lower cutoff, 61 barriers moved by 0.10 eV (root mean square; 12% of their mean), and most where the defect rearranges the film widely. Nine more had saddles whose filled level lay over r²SCAN's conduction edge or within 0.3 eV of it, and at least four of those ionised. Even with their electrons kept at the defect, the nine fell by 25% on average (17% in HSE06 at those structures), and two by over 75%. At the same structures, 31 r²SCAN barriers differed in VASP by 0.05 eV (root mean square; 6%). Against the RPA at the same structures, 36 barriers of defects with H were on average 12% lower in r²SCAN, and 7 to 8% in HSE06 and DD-PBE0, while HISS's scattered by 12%. For 24 of bare vacancies, the root mean square difference was 5% in HSE06 and DD-PBE0, 10% in r²SCAN and 14% in HISS.", "lab_check": "We found no measured barrier or rate that is known to be this defect's, so these values are unchecked. Models of films' anneals and transistors' drift that were built on like calculations have missed their tests against measurements.", "cell": {"atoms": "In24 Zn48 O84", "side_Å": 12.44, "film's_density_g/cm³": 6.17}, "site": "cell 3, site 97 (In2Zn2), an O that was chosen at random, apart from its cell's others, but its defect then led to a lower form of the cell, in which it needn't be a typical one", "charges": [{"charge": "+1", "start": {"vacant_O_site_in_the_perfect_film": {"its_metals_(and_how_many_O_each_has)": "Zn at 1.96 Å (4 O), In at 2.12 Å (5 O), Zn at 2.21 Å (5 O), In at 2.26 Å (6 O)", "Bader_charge_e": -1.28, "electron's_potential_energy_over_the_mean_at_O_eV": 0.1}, "hydrogen_is": "H on metal", "hydrogen": [{"nearest_O_Å": 2.502, "its_metals": "In at 1.90 Å (5 O), In at 1.94 Å (5 O)", "Bader_charge_e": -0.47}]}, "search": "36 relaxations at neighbouring places, 24 NEBs and 28 saddles, after pooling with another search in this cell", "ionising": "It can give electrons to the conduction band, as it becomes a hydroxyl. In r²SCAN the lowest such way found has its top 0.95 eV over the start. That is only an upper bound, and has no rate, since the band lies well over its true edge at this k-point.", "hops": [{"hop": "H moves among the metals", "saddles_on_the_way": 3, "H_moves_Å": [3.38], "film's_change": {"furthest_move": "O by 1.28 Å", "move_over_0.5_Å": "6 O, 4 Zn and 1 In", "bonds_broken": "1 In–O and 7 Zn–O", "bonds_made": "1 In–O and 5 Zn–O"}, "saddle": {"its_unstable_mode_moves_most": "H", "hydrogen": [{"nearest_O_Å": 2.575, "its_metals": "Zn at 1.57 Å (3 O)", "Bader_charge_e": -0.4}], "atoms_within_3.5_Å_of_the_moving_H_xyz": "H 0.00 0.00 0.00; Zn 0.70 0.00 1.40; Zn -0.06 -0.02 -2.31; O -1.04 1.52 -1.80; O 0.64 -1.75 -1.79; Zn -0.07 -2.86 -0.26; O -0.29 1.53 2.47; O 2.66 -0.55 1.19; In 0.26 2.88 -1.11; Zn -2.78 1.30 -0.98; O 0.85 -0.96 3.11; O -3.24 0.56 0.75; O -1.35 -2.88 1.24", "imaginary_wavenumber_cm⁻¹": 160}, "end": {"hydrogen_is": "H on metal", "hydrogen": [{"nearest_O_Å": 2.501, "its_metals": "Zn at 1.64 Å (3 O), Zn at 1.76 Å (4 O)", "Bader_charge_e": -0.42}]}, "end_over_the_start_eV": {"r²SCAN": -0.05, "HSE06": -0.04, "DD-PBE0": -0.04, "HISS": -0.05, "HSE06, relaxed": -0.04}, "barrier_eV": {"r²SCAN": 0.29, "HSE06": 0.38, "DD-PBE0": 0.37, "HISS": 0.35, "HSE06, relaxed": 0.37}, "barrier's_range_across_methods": {"eV": 0.09, "percent_of_their_mean": 26}, "zero-point_change_eV": -0.03, "rates": {"100 °C": {"prefactor_THz": 37.0, "log10_of_the_rate_per_second": {"r²SCAN": 9.7, "HSE06": 8.5, "DD-PBE0": 8.6, "HISS": 8.9, "HSE06, relaxed": 8.5}, "range_in_decades": 1.2, "H's_rate_over_D's": 1.3}, "250 °C": {"prefactor_THz": 36.0, "log10_of_the_rate_per_second": {"r²SCAN": 10.8, "HSE06": 9.9, "DD-PBE0": 10.0, "HISS": 10.2, "HSE06, relaxed": 10.0}, "range_in_decades": 0.9, "H's_rate_over_D's": 1.2}, "400 °C": {"prefactor_THz": 35.0, "log10_of_the_rate_per_second": {"r²SCAN": 11.4, "HSE06": 10.7, "DD-PBE0": 10.8, "HISS": 10.9, "HSE06, relaxed": 10.8}, "range_in_decades": 0.7, "H's_rate_over_D's": 1.2}}}, {"hop": "H moves among the metals", "saddles_on_the_way": 1, "H_moves_Å": [2.93], "film's_change": {"furthest_move": "In by 0.59 Å", "move_over_0.5_Å": "1 In", "bonds_broken": "1 In–O", "bonds_made": "1 In–O"}, "saddle": {"its_unstable_mode_moves_most": "H", "hydrogen": [{"nearest_O_Å": 2.406, "its_metals": "Zn at 1.76 Å (4 O), Zn at 1.86 Å (4 O), In at 2.33 Å (5 O)", "Bader_charge_e": -0.48}], "atoms_within_3.5_Å_of_the_moving_H_xyz": "H 0.00 0.00 0.00; Zn -1.72 -0.31 -0.19; Zn 0.47 1.31 -1.23; In 1.83 0.11 1.44; O 2.23 0.72 -0.55; O -1.55 1.52 -1.17; O -1.22 -2.21 0.18; In 0.53 -2.23 -1.10; O 1.67 -1.84 0.59; O -2.32 0.48 1.52; O 0.54 -0.76 2.97; O 0.83 3.07 -0.20; In -1.89 2.45 0.77; Zn -1.34 -0.09 3.17", "imaginary_wavenumber_cm⁻¹": 306}, "end": {"hydrogen_is": "H on metal", "hydrogen": [{"nearest_O_Å": 2.376, "its_metals": "Zn at 1.82 Å (4 O), Zn at 1.90 Å (4 O), In at 1.90 Å (5 O)", "Bader_charge_e": -0.48}]}, "end_over_the_start_eV": {"r²SCAN": 0.14, "HSE06": 0.19, "DD-PBE0": 0.19, "HISS": 0.29, "HSE06, relaxed": 0.19}, "barrier_eV": {"r²SCAN": 0.43, "HSE06": 0.5, "DD-PBE0": 0.5, "HISS": 0.62, "HSE06, relaxed": 0.5}, "barrier's_range_across_methods": {"eV": 0.19, "percent_of_their_mean": 36}, "zero-point_change_eV": -0.05, "rates": {"100 °C": {"prefactor_THz": 15.0, "log10_of_the_rate_per_second": {"r²SCAN": 7.3, "HSE06": 6.4, "DD-PBE0": 6.4, "HISS": 4.8, "HSE06, relaxed": 6.4}, "range_in_decades": 2.5, "H's_rate_over_D's": 1.4}, "250 °C": {"prefactor_THz": 12.0, "log10_of_the_rate_per_second": {"r²SCAN": 8.9, "HSE06": 8.3, "DD-PBE0": 8.2, "HISS": 7.1, "HSE06, relaxed": 8.3}, "range_in_decades": 1.8, "H's_rate_over_D's": 1.4}, "400 °C": {"prefactor_THz": 11.0, "log10_of_the_rate_per_second": {"r²SCAN": 9.8, "HSE06": 9.3, "DD-PBE0": 9.3, "HISS": 8.4, "HSE06, relaxed": 9.3}, "range_in_decades": 1.4, "H's_rate_over_D's": 1.3}}}, {"hop": "from H on metal to a hydroxyl", "saddles_on_the_way": 2, "H_moves_Å": [3.09], "film's_change": {"furthest_move": "O by 1.95 Å", "move_over_0.5_Å": "6 O, 2 Zn and 1 In", "bonds_broken": "2 In–O and 7 Zn–O", "bonds_made": "2 In–O and 5 Zn–O"}, "saddle": {"its_unstable_mode_moves_most": "H", "hydrogen": [{"nearest_O_Å": 1.481, "its_metals": "Zn at 1.62 Å (2 O)", "Bader_charge_e": -0.02}], "atoms_within_3.5_Å_of_the_moving_H_xyz": "H 0.00 0.00 0.00; O 1.24 -0.53 0.61; Zn -1.29 0.50 0.84; In 2.38 0.58 -0.86; O -0.86 -0.73 2.44; Zn 1.48 -2.24 -0.30; O -0.88 -1.64 -2.27; O 2.00 -1.23 -1.94; In 1.45 -0.94 2.74; Zn -1.58 0.08 -2.83; Zn -1.49 -2.82 -0.79; O -2.01 1.80 2.05; In -1.17 2.84 -1.52", "imaginary_wavenumber_cm⁻¹": 1172}, "end": {"hydrogen_is": "a hydroxyl", "hydrogen": [{"nearest_O_Å": 1.023, "next_O_Å": 1.54, "between_those_O_Å": 2.55, "nearest_O's_metals": "Zn at 1.98 Å (4 O), In at 2.15 Å (5 O), In at 2.50 Å (5 O)", "Bader_charge_e": 0.63}], "trapped_electrons": {"of_the_highest_filled_level": "Zn with 3 O has 21% (and gains 0.49 e), In with 4 O has 15% (and gains 0.53 e)", "closest_of_those_metals": "Zn–In at 2.83 Å, against 3.51 in the perfect film"}}, "end_over_the_start_eV": {"r²SCAN": 0.24, "HSE06": 0.23, "DD-PBE0": 0.23, "HISS": 0.37, "HSE06, relaxed": 0.22}, "barrier_eV": {"r²SCAN": 1.52, "HSE06": 1.69, "DD-PBE0": 1.69, "HISS": 1.88}, "barrier's_range_across_methods": {"eV": 0.36, "percent_of_their_mean": 21}, "zero-point_change_eV": -0.05, "rates": {"100 °C": {"prefactor_THz": 880.0, "log10_of_the_rate_per_second": {"r²SCAN": -5.6, "HSE06": -7.8, "DD-PBE0": -7.9, "HISS": -10.4}, "range_in_decades": 4.8, "H's_rate_over_D's": 3.0}, "250 °C": {"prefactor_THz": 410.0, "log10_of_the_rate_per_second": {"r²SCAN": 0.0, "HSE06": -1.6, "DD-PBE0": -1.7, "HISS": -3.5}, "range_in_decades": 3.4, "H's_rate_over_D's": 2.0}, "400 °C": {"prefactor_THz": 310.0, "log10_of_the_rate_per_second": {"r²SCAN": 3.1, "HSE06": 1.9, "DD-PBE0": 1.8, "HISS": 0.4}, "range_in_decades": 2.7, "H's_rate_over_D's": 1.7}}, "notes": ["At the saddle, relaxing in HSE06 led to another structure, with a move of 1.1 Å, so that has no value."]}]}], "note_on_the_runs": "A run of rough relaxations has up to four, with the time of all and the steps of the longest.", "run_times": ["rough r²SCAN relaxations of a search, in our DFT code, 43 runs (156 atoms): 155 to 470 s each on 8 vCPUs (AMD EPYC).", "rough r²SCAN bands, with their saddles and descents, in our DFT code, 59 runs (156 atoms): 81 to 1,791 s each on 8 vCPUs (AMD EPYC, Intel Xeon).", "rough r²SCAN relaxations of a search, in our DFT code, 9 runs (156 atoms): 578 to 1,158 s each on 4 vCPUs (Intel Xeon).", "rough r²SCAN bands, with their saddles and descents, in our DFT code, 2 runs (156 atoms): 124 to 1,197 s each on 4 vCPUs (AMD EPYC, Intel Xeon).", "a rough r²SCAN saddle and its descents, in our DFT code, 2 runs (156 atoms): 199 to 445 s each on 4 vCPUs (AMD EPYC, AMD EPYC 9755).", "r²SCAN saddle search and single point, in our DFT code, 4 runs (156 atoms): 167 to 345 s each on 8 vCPUs (AMD EPYC, Intel Xeon).", "single points in HSE06, DD-PBE0, HISS, with the search for lower states, in our DFT code, 6 runs (156 atoms): 35 to 60 s each on one H100.", "HSE06 saddle search and single point, in our DFT code, 3 runs (156 atoms): 23 to 61 s each on one H100.", "r²SCAN relaxation and single point, in our DFT code, 3 runs (156 atoms): 152 to 267 s each on 8 vCPUs (AMD EPYC, AMD EPYC 9755).", "HSE06 relaxation and single point, in our DFT code, 3 runs (156 atoms): 21 to 24 s each on one H100.", "the whole cell's rough r²SCAN force constants, by finite differences, in our DFT code, 5 runs (156 atoms): 148 to 175 s each on one H100.", "single points in r²SCAN, HSE06, DD-PBE0, HISS, with the search for lower states, in our DFT code, 2 runs (156 atoms): 46 to 61 s each on one H100."]}